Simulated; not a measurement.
{"film": "amorphous In–Ga–Zn oxide (In:Ga:Zn = 2:2:1)", "defect": "one F in place of an O", "series": "F atoms in place of O in amorphous In–Ga–Zn oxide (In:Ga:Zn = 2:2:1), from site to site", "method": "Plane-wave PAW DFT in our DFT code, at the one k-point (¼, ¼, ¼) and at the film's own fixed lattice. r²SCAN found the structures, with the middle of a smooth cutoff at 330 eV in the searches and then at 540 eV. HSE06, DD-PBE0 and HISS are single points at those structures, at 510 eV. DD-PBE0 has 1/ε∞ = 0.278 of exact exchange, by the film's calculated ε∞, and HISS is a double range-separated hybrid. An even number of electrons was relaxed without spin, and then tested for a lower magnetic state in r²SCAN, but not in the hybrids. \"HSE06, relaxed\" is no single point, but has each structure converged again in HSE06. At each charge DFT relaxed starting structures about the site. Where a first round of those gave a form of the wanted sort, with an even number of electrons, a learned potential proposed more. The lowest form of that sort was taken, which needn't be the lowest in the cell. Where hops were searched, it then settled, step by step, into any lower minimum that it reaches with its charge kept, either over less than 0.2 eV or, if that minimum is no hop away, by a way no higher than its lowest hop. The film wasn't annealed about it. At +1 it's the ion F⁻ at the chosen O's site, or within 2.5 Å of it. At −1, r²SCAN searched for a form that traps two further electrons on metals, of which one lies within 4.2 Å of that site or of the ion. Where there is none, or the level (+1/−1) lies over the conduction edge, it's a shallow donor as far as this search shows, and any such trap is at most metastable. Its starts had the ion at or beside its site, so that form and level are for an ion that has had no time to diffuse away. Parting into a neutral vacancy and a distant ion is often lower, and is estimated apart, where both were calculated. That adds the vacancy's formation energy to that of the added ion that is its cell's lowest in r²SCAN, with no interaction or barrier. Charge 0 wasn't searched, since all three traps of one electron that we tested gave it to the band in a larger cell. A hop moves the defect by over 1.5 Å, or changes which anions are bonded to each other. It keeps its charge all the way, and in r²SCAN has a barrier back of at least 0.15 eV. Ways on which the charge leaves for a band weren't aimed at, and don't count. A move of under 2.5 Å counts only if the ion both loses a metal and gains one. Changing places with an O was hardly searched. A hop may only cross the void that it's in, and leaving that can take several times as much, so the lowest doesn't show how mobile it is. Its hops were aimed at places between the film's atoms. Most leave its own site vacant, though an O may move in. Those by way of a second vacancy, which may be far lower, weren't searched. A hop's barrier is r²SCAN's highest saddle over the start, with no zero-point energy or correction for images. Where it has several, those within 0.1 eV of that one were tested too, and some lower ones, as where its prefactor is large. Its rate adds the waiting time over any of them that lengthens the wait by a quarter or more in some method. An untested one may still be the slowest. A rate is along that one way, and counts no time in any minimum but the start. A hop's end may fall further. A single hop may be undone, so these aren't the activation energies of diffusion. Climbing-image nudged elastic bands (NEBs) ran towards the likeliest neighbouring minima. A saddle was sought at each hump, and any that converged was relaxed down both sides, until saddles, or NEBs with no hump, joined the two ends, or a few rounds had run. The lowest hops found are given, with each sort of end in turn. Rates are from harmonic transition-state theory with quantum modes and no thermal expansion, times Skodje and Truhlar's tunnelling factor for a parabolic barrier. A prefactor is one saddle's rate divided by exp(−barrier/kT), so it includes the zero-point energy, which the barrier leaves out. Every method's rate has r²SCAN's prefactor, in which any other mode within 15 cm⁻¹ of zero counts as 15. The modes are the whole cell's, at the lower cutoff. Structures and charges are r²SCAN's. A way that was still unjoined after a few rounds of NEBs was dropped, unless those put it under every joined hop, in which case more were run. In, Ga and Zn count as bonded to O, F or N within 2.65, 2.35 and 2.5 Å, and to Cl within 0.35 more. Two anions are bonded within 2.1 Å, or 2.3 with Cl. A metal's count of O leaves out an added O₂. Its bond to O is broken or made if it passes that length by 0.15 Å on both sides.", "film's_making": "The film is modelled by 8 cubic, periodic and stoichiometric cells of 168 atoms, with no surface and no hydrogen of their own. A learned potential cooled each from a melt, at 10 K/ps from 1,900 to 700 K, at no pressure. r²SCAN relaxed the cells to zero pressure, though a cube keeps a shear stress of about 1 GPa, and aged them: it put a vacancy (neutral, and +2) or a proton at each O, or a hydride beside each metal atom, relaxed, undid that and relaxed again, and kept any form that was over 0.04 eV lower with no O–O or metal–metal bond. A wider search can still find lower ones. A sputtered or ALD film isn't made so, and its structure may differ.", "known_errors": "At 14 sites of seven such defects in two compositions, r²SCAN's search was repeated with about twice the starts and paths. Two, of F and Cl in an O's place, found lower starts and hadn't ended. Of the others' 14 lowest barriers, eight stayed within 0.05 eV, and six fell, by 3 to 23%, so a lower hop is often missed. Converged again in cells four times as large, in r²SCAN at the lower cutoff, 13 barriers moved by 0.06 eV (root mean square; 4% of their mean), and one of them by about 20%. Another, which moves 26 atoms, didn't converge there. At the same structures, 94 r²SCAN barriers, none of them O₂'s, differed in VASP by 0.05 eV (root mean square; 4% of their mean), and the oxide ion's by 9%. Against the RPA at the same structures, 131 barriers of F, Cl, N₂ and the oxide ion differed by 8% in r²SCAN, 4% in HSE06, 5% in DD-PBE0 and 14% in HISS (root mean squares, over their mean of 1.3 eV). These defects' prefactors weren't tested, and nor was the harmonic approximation.", "lab_check": "We know of no measured barrier or rate that is surely this defect's, so these values are unchecked.", "cell": {"atoms": "In28 Ga28 Zn14 O98", "side_Å": 13.07, "film's_density_g/cm³": 5.88}, "site": "cell 4, site 80 (In2Ga), an O that was chosen at random, apart from its cell's others", "charges": [{"charge": "+1", "start": {"it_is": "a fluoride ion", "its_anions": [{"atom": "F", "its_metals_(and_how_many_O_each_has)": "Ga at 1.86 Å (3 O), In at 2.28 Å (5 O), In at 2.37 Å (5 O)", "Bader_charge_e": -0.79}]}, "search": "18 relaxations at neighbouring places, 10 NEBs and 13 saddles, some of which may be the same", "hops": [{"hop": "F moves to another place", "its_move_Å": 3.76, "its_metals": {"kept": "none", "lost": "In2Ga", "gained": "InGa"}, "from_its_site_at_the_start_and_the_end_Å": [0.1, 3.8], "an_O_ends_within_1_Å_of_where_it_was": false, "saddles_on_the_way": 1, "film's_change": {"furthest_move": "F by 3.76 Å", "move_over_0.5_Å": "1 F, 4 O and 1 Ga", "bonds_broken": "2 Ga–O and 2 Zn–O", "bonds_made": "1 Ga–O"}, "saddle": {"its_unstable_mode_moves_most": "F", "its_anions": [{"atom": "F", "its_metals_(and_how_many_O_each_has)": "Ga at 2.20 Å (4 O), Ga at 2.31 Å (4 O), In at 2.33 Å (5 O)", "Bader_charge_e": -0.81}], "atoms_within_3.5_Å_of_the_moving_F_xyz": "F 0.00 0.00 0.00; Ga -1.37 -0.18 -1.71; Ga 1.02 1.80 -1.04; In 2.08 -0.94 0.43; O -0.23 1.15 -2.26; O 2.49 0.80 -0.52; O -2.31 -1.50 -0.83; O 0.94 -2.55 1.05; O 1.54 -1.98 -1.54; O -2.74 1.10 -1.08; O 0.14 3.30 -0.38; Ga -0.16 -2.44 2.46", "imaginary_wavenumber_cm⁻¹": 79}, "end": {"it_is": "a fluoride ion", "its_anions": [{"atom": "F", "its_metals_(and_how_many_O_each_has)": "Ga at 2.00 Å (4 O), In at 2.24 Å (5 O)", "Bader_charge_e": -0.8}]}, "end_over_the_start_eV": {"r²SCAN": 1.86, "HSE06": 1.85, "DD-PBE0": 1.88, "HISS": 1.98}, "barrier_eV": {"r²SCAN": 2.06, "HSE06": 2.03, "DD-PBE0": 2.05, "HISS": 2.11, "HSE06, relaxed": 2.02}, "barrier's_range_across_methods": {"eV": 0.09, "percent_of_their_mean": 4}, "zero-point_change_eV": 0.0, "rates": {"100 °C": {"prefactor_THz": 35.0, "log10_of_the_rate_per_second": {"r²SCAN": -14.3, "HSE06": -13.8, "DD-PBE0": -14.2, "HISS": -15.0, "HSE06, relaxed": -13.8}, "range_in_decades": 1.2}, "250 °C": {"prefactor_THz": 38.0, "log10_of_the_rate_per_second": {"r²SCAN": -6.3, "HSE06": -6.0, "DD-PBE0": -6.2, "HISS": -6.8, "HSE06, relaxed": -5.9}, "range_in_decades": 0.9}, "400 °C": {"prefactor_THz": 40.0, "log10_of_the_rate_per_second": {"r²SCAN": -1.9, "HSE06": -1.6, "DD-PBE0": -1.8, "HISS": -2.2, "HSE06, relaxed": -1.6}, "range_in_decades": 0.7}}, "notes": ["At the end, relaxing in HSE06 led to another structure, with a move of 1.2 Å, so that has no value."]}], "barriers_of_the_other_hops_that_were_found,_in_r²SCAN_at_the_lower_cutoff_eV": [2.41, 3.16, 3.29, 3.53]}], "note_on_the_runs": "A run of rough relaxations has up to four, with the time of all and the steps of the longest.", "run_times": ["rough r²SCAN relaxations of a search, in our DFT code, 5 runs (168 atoms): 444 to 2,696 s each on 4 vCPUs (AMD EPYC, Intel Xeon).", "rough r²SCAN bands, with their saddles and descents, in our DFT code, 10 runs (168 atoms): 419 to 3,695 s each on 4 vCPUs (AMD EPYC, Intel Xeon).", "r²SCAN saddle search and single point, in our DFT code (168 atoms): 261 s on 8 vCPUs (AMD EPYC).", "single points in HSE06, DD-PBE0, HISS, with the search for lower states, in our DFT code, 2 runs (168 atoms): 42 to 66 s each on one H100.", "HSE06 saddle search and single point, in our DFT code (168 atoms): 30 s on one H100.", "r²SCAN relaxation and single point, in our DFT code (168 atoms): 230 s on 8 vCPUs (Intel Xeon).", "HSE06 relaxation and single point, in our DFT code (168 atoms): 26 s on one H100.", "the whole cell's rough r²SCAN force constants, by finite differences, in our DFT code, 2 runs (168 atoms): 223 to 227 s each on one H100."]}